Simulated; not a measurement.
{"formula": "FrPtTl", "space_group": "C2/m", "property": "relaxed structure and formation energy", "method": {"name": "r²SCAN", "program": "our DFT code", "known_error": "On alloys and other crystals with few anions or none in our tests, it missed measured formation enthalpies by 0.05 eV per atom and volumes by 1.5% on average."}, "notes": ["A learned potential took the relaxation's first steps, and DFT finished it. No distortion of lower symmetry was looked for, except any that an order of spins or orbitals brings, so the crystal may be unstable against one.", "The values with spin–orbit coupling rest on a further run, with no atom moved. All the others leave it out. In our tests on six compounds, our DFT code and VASP differed by 0.01 eV per atom on average in the coupling's effect on the formation energy.", "The hull is built from a list of measured and predicted phases of these elements, in the same method. Most of those were relaxed by a learned potential and then loosely by DFT, which in a few left the potential's cell as it was.", "The states at the Fermi level are averaged over about 0.1 eV.", "Our list of phases has no other structure of this formula, so none was compared.", "Nearly all the compounds of Fr from which the hull is built are copies of like elements' compounds, so a missing competing phase is likelier than usual.", "Francium has no stable isotope, so this crystal is radioactive."], "structure": {"cell": {"a": 12.913, "b": 4.511, "c": 8.835, "beta": 126.27}, "sites": [["Fr", "4i", 0.0755, 0, 0.3428], ["Pt", "4i", 0.3846, 0, 0.958], ["Tl", "4i", 0.2756, 0, 0.1625]], "relaxed_in": "r²SCAN", "before_relaxation": {"source": "a guess, made by putting other elements into another crystal's structure, with its cell estimated from like compounds, by learned potentials and a fit to DFT's volumes", "space_group": "C2/m", "cell": {"a": 12.813, "b": 4.611, "c": 8.709, "beta": 127.58}, "sites": [["Fr", "4i", 0.0763, 0, 0.3461], ["Pt", "4i", 0.3779, 0, 0.9442], ["Tl", "4i", 0.2825, 0, 0.172]]}}, "values": {"formation_energy_eV_per_atom": -0.176, "energy_above_hull_meV_per_atom": 30, "band_gap_eV": 0.0, "states_at_fermi_level_per_eV_per_atom": 0.48, "unenhanced_sommerfeld_coefficient_mJ_per_K2_per_mol_of_atoms": 1.13, "density_g_per_cm3": 9.96, "volume_Å3_per_atom": 34.58, "magnetic_order": "none", "formation_energy_with_spin_orbit_eV_per_atom": -0.159, "band_gap_with_spin_orbit_eV": 0.0, "states_at_fermi_level_with_spin_orbit_per_eV_per_atom": 0.5, "dimensions_of_bonding": 3, "is_polar": false, "nearest_neighbours_Å": {"Pt–Pt": 2.61, "Pt–Tl": 2.81, "Fr–Pt": 3.58}, "neighbours": {"Fr": "5 Pt (2 at 3.58, 2 at 3.75 and 1 at 4.45 Å), 6 Tl at 3.75 to 4.24 Å and 5 Fr (1 at 4.23, 2 at 4.28 and 2 at 4.51 Å)", "Pt": "1 Pt at 2.61 Å, 3 Tl (2 at 2.81 and 1 at 2.87 Å) and 5 Fr (2 at 3.58, 2 at 3.75 and 1 at 4.45 Å)", "Tl": "3 Pt (2 at 2.81 and 1 at 2.87 Å), 2 Tl at 3.39 Å and 6 Fr at 3.75 to 4.24 Å"}, "lowest_mixture_of_other_formulas": [{"formula": "Fr2Pt3", "space_group": "C2/m", "share_of_atoms": 0.437, "formation_energy_eV_per_atom": -0.237, "structure_is_by_analogy": true}, {"formula": "FrPtTl3", "space_group": "P2_1/m", "share_of_atoms": 0.355, "formation_energy_eV_per_atom": -0.183, "structure_is_by_analogy": true}, {"formula": "Fr8Tl11", "space_group": "R-3c", "share_of_atoms": 0.208, "formation_energy_eV_per_atom": -0.182, "structure_is_by_analogy": true}], "energy_above_that_mixture_meV_per_atom": 30}, "notes_on_the_results": {"notes": ["The formation energy is relative to bcc Fr (a calculated form, as the solid has never been made), fcc Pt and hcp Tl.", "The relaxed crystal is itself among the listed phases, one built by analogy with a form of CsPtTl.", "No lower state came from starting with parallel or opposed spins."]}, "run_times": {"relaxation_and_ground_state": ["The learned potential PET-MAD, first guess at the structure, which DFT may not use (6 atoms): 11 s on 4 vCPUs (AMD EPYC).", "Our DFT code, r²SCAN single point, 8 runs (6 atoms): from 20 s (160 k-points, light settings) to 2.0 min (160 k-points, spin-polarised, light settings) on 4 vCPUs (Intel Xeon), summing to 8.0 min.", "Our DFT code, r²SCAN single point, 4 runs (12 atoms, spin-polarised, light settings): from 44 s to 61 s (both of those: 80 k-points) on 16 vCPUs (Intel Xeon), summing to 3.5 min.", "Our DFT code, r²SCAN relaxation (6 atoms, 200 k-points, 6 steps): 37 s on 16 vCPUs (Intel Xeon).", "Our DFT code, r²SCAN single point with band energies (6 atoms, 240 k-points, bands at 315 k-points): 28 s on 16 vCPUs (Intel Xeon).", "Our DFT code, r²SCAN single point with density of states (6 atoms, 108 k-points, 864-point k-mesh for the density of states): 23 s on 16 vCPUs (Intel Xeon).", "Our DFT code, r²SCAN+SOC single point with density of states (6 atoms, 108 k-points, 864-point k-mesh for the density of states): 3.6 min on 16 vCPUs (Intel Xeon).", "Together these used 2.8 vCPU-hours."]}}